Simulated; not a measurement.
{"material": "P-42₁c Pd₄S(110) on C2/c SrGeO₃(11-1)", "family": "metals on semiconductors and insulators", "design": {"substrate": "SrGeO3", "film": "Pd4S", "fit": 1}, "method": "One abrupt interface between two stoichiometric slabs in vacuum, at 0 K, with the film strained to the substrate. Indices are on the axes of each space group's standard setting. Each crystal was relaxed beforehand in r²SCAN+rVV10 in VASP. The learned potential PET-MAD ranked its faces and endings, and with D3 chose the arrangement, and but for magnetic metals and some other magnets set the film's thinning and inner displacements and each slab's far face, which DFT holds as they are. r²SCAN+rVV10 in our DFT code (PAW, 480 eV, dipole correction) relaxed up to 6 Å on each side of the interface, and the same atoms of each slab alone, for up to three pairs of endings. The values are those of the pair with the highest work of separation less the cost of its two cuts, which is the potential's less what the bare slabs gain in DFT. Band edges are those of the unstrained bulk crystals in HSE06, plus any spin–orbit shift from r²SCAN in VASP, lined up by the atoms' potentials in each slab's middle, and followed to the interface along any field there.", "check_against_measurements": {"summary": "The barriers were compared with published measurements on 249 pairs, whatever face was measured and with a pair's two barriers related by its measured gap, and were 0.45 eV off for electrons and 0.53 for holes (root mean square), with the largest misses on wide gaps. Their differences between two substrates under one metal beat predicting none, though for electrons only narrowly without the gaps of over 5 eV, but those between two metals on one substrate didn't: they were 0.44 eV off against 0.38, though 70% of those measured at 0.2 eV or more had the right sign. The works were compared with those of 62 pairs, mostly from liquid drops on ceramics or glass and then raised by 28% (the median by which the solid metals' calculated surface energies exceed their liquids' measured surface tensions), and were 0.76 J/m² too high on average, most of all on nitrides, SiC and diamond, and their differences were worse than predicting none (1.04 against 0.54 J/m²). The dipole is unchecked. Where two metals' barriers were calculated to differ by 0.65 eV or more, the measured difference was typically a third of that, so a ranking of metals is the calculation's, and may not hold in real contacts. The 25 electron barriers that were calculated at 0.6 eV or less, with 1.5 eV or more for holes, were 0.5 eV too low on average. About a fifth of the library was added after this comparison: most of its magnets, ordered alloys and semimetals, every crystal of over 24 atoms, and those with Pr, Nd or a noble gas. Eleven electron barriers with those metals, seven of them Cr's, were then 0.77 eV off, or 0.43 without Cr on BN, which was 2.2 eV too low. Three more were stopped unfinished.", "properties": {"electron barrier": {"bar": "missed, with an error in a change of substrate of 0.63 eV, against a bar of 0.40 and 1.31 for predicting no change", "least_change_taken_as_resolved": "0.65 eV"}, "hole barrier": {"bar": "missed, with an error in a change of substrate of 0.80 eV, against a bar of 0.40 and 1.71 for predicting no change", "least_change_taken_as_resolved": "0.8 eV"}}, "failed": {"a barrier's change between two metals on one substrate": "an error of 0.44 eV, against a bar of 0.40 and 0.38 for predicting no change", "work of separation": "an error in a change of 1.04 J/m², against a bar of 0.45 and 0.54 for predicting no change"}}, "known_limit": "Against measurements of liquid metals on crystals with a gap, this method's works of separation did worse than predicting no change. They are those of ideal, clean faces, and can be many times the measured ones, above all on diamond, SiC and nitrides.", "warnings": ["Only those faces of SrGeO₃ that have small cells were tried, so it may have one of lower energy.", "Nothing tests how far the two crystals would react in time, or whether this interface could be grown. Other faces, endings or oxygen contents can give very different values."], "caution": "Some of these results are doubtful; see the notes after them.", "substrate": {"formula": "SrGeO3", "space_group": "C2/c", "lattice_lengths_A": [12.496, 7.228, 11.258], "face": "(11-1)", "cells_in_the_ending": 1, "outer_planes_before_relaxing": "O, GeO₂ at 1.2 Å, Sr₂ at 1.7 Å, O₂ at 2.0 Å (the cut goes through a plane of Sr₂O₂, and leaves it partly filled, with O)", "on_the_relaxed_bare_face": "each element's outermost atom lies at a depth of 0.0 Å for O, 0.9 Å for Ge and 1.6 Å for Sr", "hse06_gap_eV": 5.27, "r2scan_rvv10_gap_without_spin_orbit_coupling_eV": 4.02, "spin_orbit_coupling_included": true, "bare_ionisation_energy_eV": 8.01, "bare_electron_affinity_eV": 2.75}, "film": {"formula": "Pd4S", "space_group": "P-42_1c", "lattice_lengths_A": [5.136, 5.136, 5.599], "face": "(110)", "cells_in_the_ending": 1, "outer_planes_before_relaxing": "Pd₂, Pd₂ at 0.6 Å, Pd₂ at 1.7 Å, S₂ at 2.1 Å", "on_the_relaxed_bare_face": "each element's outermost atom lies at a depth of 0.0 Å for Pd and 1.8 Å for S", "note": "The lattice lengths are the unstrained crystal's, and the bare levels the strained film's.", "bare_work_function_eV": 4.76}, "fit": "2 cells of Pd₄S(110) on 1 of SrGeO₃(11-1), with [1-10] along [1-10], in 81.6 Å² and 200 atoms; the film is strained by +1.1% and −0.7% in the plane and +0.0% along its normal", "values": {"electron_barrier_eV": 1.52, "hole_barrier_eV": 3.75, "work_of_separation_J_per_m2": 0.9, "shortest_distance_across_A": 2.15, "interface_dipole_eV": 0.49}, "standard_errors": {}, "definitions": {"electron_barrier_eV": "The substrate's conduction edge less the Fermi level.", "hole_barrier_eV": "The Fermi level less the substrate's valence edge.", "work_of_separation_J_per_m2": "The energy to part the interface into two relaxed slabs, with the film still strained.", "shortest_distance_across_A": "The shortest distance between an atom of the substrate and one of the film.", "interface_dipole_eV": "How far joining raises the film's levels against the substrate's, from where a common vacuum level puts them."}, "search": ["the learned potential PET-MAD, with D3's dispersion, relaxed 32 placings of 2 pairs of endings, and has a work of separation of 0.97 J/m² for this one", "SrGeO₃ ends, before relaxing and in one cell of its face, in O, GeO₂ at 1.2 Å, Sr₂ at 1.7 Å, O₂ at 2.0 Å (the cut goes through a plane of Sr₂O₂, and leaves it partly filled, with O)", "Pd₄S ends, before relaxing and in one cell of its face, in Pd₂, Pd₂ at 0.6 Å, Pd₂ at 1.7 Å, S₂ at 2.1 Å"], "other_endings": ["in the same DFT with Pd₄S ending in Pd₂, S₂ at 0.4 Å, Pd₂ at 0.9 Å, Pd₂ at 1.9 Å, which ranks 0.32 J/m² behind: electron barrier 1.62 eV, hole barrier 3.65 eV, dipole +0.71 eV and work of separation 0.58 J/m², with a bare work function of 5.07 eV for Pd₄S and Pd–O nearest across (its joined cell's furthest atom, of O, moved 0.46 Å)"], "bonding": "shortest distance across 2.15 Å (Pd–O, the film's atom first); contacts within 1.17 times their covalent radii and 0.7 Å of both atoms' shortest: Pd–O 6.1 per nm² at 2.15–2.37 Å, Pd–Ge 1.2 per nm² at 2.40 Å, Pd–Sr 2.4 per nm² at 2.96–3.28 Å", "structure": {"cell_A": [[7.218, 0.0, 0.0], [-0.072, 11.311, 0.0], [0.0, 0.0, 51.2]], "symbols": "O Ge O O Sr Sr O O O Ge Ge O O O Sr Sr O O O Ge Ge O O O Sr Sr O O O Ge Ge O O O Sr Sr O O O Ge Ge O O O Sr Sr O O O Ge Ge O O O Sr Sr O O O Ge Ge O O O Sr Sr O O O Ge Ge O O O Sr Sr O O O Ge Ge O O O Sr Sr O O O Ge Ge O O O Sr Sr O O O Ge Ge O O O Sr Sr O O O Ge Ge O O O Sr Sr O O Ge O Pd Pd S S Pd Pd Pd Pd Pd Pd Pd Pd S S Pd Pd Pd Pd Pd Pd Pd Pd S S Pd Pd Pd Pd Pd Pd Pd Pd S S Pd Pd Pd Pd Pd Pd Pd Pd S S Pd Pd Pd Pd Pd Pd Pd Pd S S Pd Pd Pd Pd Pd Pd Pd Pd S S Pd Pd Pd Pd Pd Pd Pd Pd S S Pd Pd Pd Pd Pd Pd", "substrate_atoms": 120, "positions_from_the_learned_potential_A": [[2.87, 4.91, 6.67], [3.37, 6.24, 7.57], [3.13, 7.94, 7.64], [5.18, 6.27, 7.81], [5.41, 8.78, 8.31], [1.77, 3.47, 8.26], [0.49, 9.88, 8.45], [6.9, 4.21, 8.87], [2.59, 5.78, 9.2], [6.14, 5.71, 9.19], [0.29, 11.19, 9.51], [0.8, 1.54, 9.4], [5.7, 11.29, 9.71], [6.79, 7.2, 9.77], [1.84, 8.19, 9.91], [5.54, 2.57, 10.21], [4.1, 9.14, 10.46], [5.1, 5.19, 10.57], [3.04, 3.41, 10.54], [3.32, 5.12, 10.68], [4.73, 10.61, 11.08], [1.05, 10.7, 11.07], [4.08, 0.72, 11.7], [2.97, 6.29, 11.88], [1.92, 1.75, 12.03], [5.46, 7.37, 12.11], [6.62, 2.7, 12.31], [5.78, 10.08, 12.43], [0.72, 8.38, 12.61], [0.36, 10.05, 12.6], [6.92, 3.97, 13.42], [6.56, 5.65, 13.43], [1.5, 3.94, 13.6], [0.67, 11.3, 13.75], [1.83, 6.62, 13.95], [5.44, 0.94, 14.01], [4.33, 7.64, 14.26], [3.26, 1.98, 14.4], [6.17, 3.38, 14.95], [2.55, 3.43, 14.97], [3.96, 8.88, 15.38], [4.28, 10.56, 15.41], [2.16, 8.8, 15.54], [3.19, 4.91, 15.57], [5.44, 5.83, 15.93], [1.87, 0.18, 15.93], [0.47, 6.75, 16.3], [1.5, 2.86, 16.33], [6.6, 1.1, 16.46], [6.92, 2.78, 16.48], [1.11, 8.23, 16.89], [4.7, 8.28, 16.91], [0.4, 9.68, 17.46], [6.55, 4.03, 17.6], [5.44, 10.72, 17.85], [1.83, 5.04, 17.91], [2.99, 0.36, 18.11], [2.16, 7.72, 18.27], [4.32, 6.02, 18.43], [3.96, 7.69, 18.44], [3.3, 1.64, 19.23], [2.94, 3.31, 19.24], [5.1, 1.61, 19.4], [4.27, 8.97, 19.56], [5.43, 4.29, 19.76], [1.75, 9.92, 19.81], [0.71, 5.31, 20.06], [6.78, 10.96, 20.21], [2.56, 1.05, 20.76], [6.14, 1.1, 20.78], [0.34, 6.55, 21.19], [0.66, 8.23, 21.21], [5.76, 6.47, 21.34], [6.79, 2.58, 21.37], [1.82, 3.5, 21.74], [5.39, 9.15, 21.74], [4.07, 4.42, 22.1], [5.09, 0.53, 22.13], [2.91, 10.08, 22.26], [3.3, 0.45, 22.29], [4.71, 5.9, 22.69], [1.08, 5.95, 22.72], [4.0, 7.35, 23.27], [2.93, 1.69, 23.41], [1.82, 8.39, 23.66], [5.43, 2.71, 23.72], [6.51, 9.34, 23.92], [5.76, 5.39, 24.07], [0.7, 3.68, 24.24], [0.34, 5.36, 24.25], [6.83, 10.6, 25.05], [6.55, 0.96, 25.05], [1.41, 10.55, 25.22], [0.64, 6.61, 25.4], [1.8, 1.95, 25.52], [5.35, 7.59, 25.56], [4.21, 3.0, 25.81], [3.17, 8.57, 26.01], [6.16, 10.06, 26.65], [2.48, 10.03, 26.55], [3.89, 4.2, 26.98], [4.19, 5.9, 27.0], [2.11, 4.19, 27.21], [3.23, 0.19, 27.13], [5.47, 1.18, 27.55], [1.72, 6.78, 27.52], [0.49, 2.07, 27.87], [1.51, 9.46, 27.97], [6.57, 7.78, 28.06], [6.93, 9.45, 28.17], [1.11, 3.52, 28.55], [4.72, 3.54, 28.42], [0.36, 4.97, 29.11], [6.65, 10.69, 29.33], [5.43, 6.02, 29.17], [2.04, 0.35, 29.36], [2.18, 2.82, 29.79], [4.35, 1.35, 29.84], [3.97, 3.14, 30.05], [3.74, 4.85, 30.54], [3.33, 4.65, 44.53], [2.65, 1.82, 44.53], [4.76, 6.51, 44.21], [1.2, 3.68, 44.22], [6.32, 4.7, 43.91], [6.89, 1.87, 43.92], [4.43, 2.81, 42.71], [1.55, 5.64, 42.71], [1.59, 2.82, 42.09], [4.4, 5.64, 42.09], [6.89, 4.59, 41.04], [6.32, 1.76, 41.05], [1.17, 6.55, 40.61], [4.78, 3.73, 40.61], [2.67, 4.61, 40.17], [3.31, 1.78, 40.18], [0.76, 2.82, 39.1], [5.21, 5.66, 39.1], [5.23, 2.84, 38.5], [0.75, 5.65, 38.5], [3.28, 4.61, 37.42], [2.7, 1.78, 37.42], [4.77, 6.55, 36.99], [1.18, 3.72, 36.98], [6.29, 4.61, 36.55], [6.91, 1.78, 36.55], [4.5, 2.73, 35.5], [1.47, 5.62, 35.41], [1.74, 2.75, 34.94], [4.24, 5.6, 34.92], [6.87, 4.07, 33.83], [6.33, 1.2, 33.94], [1.32, 6.55, 33.12], [4.66, 3.73, 33.46], [2.55, 4.59, 33.0], [3.41, 1.75, 33.03], [1.07, 2.66, 31.83], [5.11, 5.56, 32.1], [5.65, 2.6, 31.68], [0.58, 5.53, 31.27], [3.3, 10.3, 44.53], [2.62, 7.48, 44.53], [4.8, 0.85, 44.21], [1.16, 9.33, 44.22], [6.29, 10.35, 43.91], [6.85, 7.52, 43.92], [4.4, 8.47, 42.71], [1.52, 11.3, 42.71], [1.55, 8.47, 42.09], [4.36, 11.29, 42.09], [6.85, 10.24, 41.04], [6.29, 7.42, 41.05], [1.2, 0.89, 40.61], [4.74, 9.38, 40.61], [2.64, 10.26, 40.17], [3.28, 7.43, 40.18], [0.73, 8.48, 39.1], [5.25, 0.01, 39.1], [5.2, 8.49, 38.5], [0.71, 11.31, 38.5], [3.25, 10.26, 37.42], [2.66, 7.43, 37.42], [4.8, 0.89, 36.99], [1.14, 9.37, 36.98], [6.25, 10.26, 36.55], [6.87, 7.44, 36.55], [4.48, 8.38, 35.43], [1.4, 11.24, 35.39], [1.7, 8.42, 34.9], [4.15, 11.11, 34.9], [6.68, 9.69, 33.88], [6.46, 6.93, 33.91], [1.21, 0.87, 33.21], [4.57, 9.66, 33.02], [2.36, 10.28, 32.83], [3.4, 7.56, 32.91], [1.0, 8.31, 31.71], [4.57, 11.22, 31.43], [5.65, 8.25, 31.58], [0.03, 11.07, 31.51]], "relaxed_positions_A": [[2.87, 4.91, 6.67], [3.37, 6.24, 7.57], [3.13, 7.94, 7.64], [5.18, 6.27, 7.81], [5.41, 8.78, 8.31], [1.77, 3.47, 8.26], [0.49, 9.88, 8.45], [6.9, 4.21, 8.87], [2.59, 5.78, 9.2], [6.14, 5.71, 9.19], [0.29, 11.19, 9.51], [0.8, 1.54, 9.4], [5.7, 11.29, 9.71], [6.79, 7.2, 9.77], [1.84, 8.19, 9.91], [5.54, 2.57, 10.21], [4.1, 9.14, 10.46], [5.1, 5.19, 10.57], [3.04, 3.41, 10.54], [3.32, 5.12, 10.68], [4.73, 10.61, 11.08], [1.05, 10.7, 11.07], [4.08, 0.72, 11.7], [2.97, 6.29, 11.88], [1.92, 1.75, 12.03], [5.46, 7.37, 12.11], [6.62, 2.7, 12.31], [5.78, 10.08, 12.43], [0.72, 8.38, 12.61], [0.36, 10.05, 12.6], [6.92, 3.97, 13.42], [6.56, 5.65, 13.43], [1.5, 3.94, 13.6], [0.67, 11.3, 13.75], [1.83, 6.62, 13.95], [5.44, 0.94, 14.01], [4.33, 7.64, 14.26], [3.26, 1.98, 14.4], [6.17, 3.38, 14.95], [2.55, 3.43, 14.97], [3.96, 8.88, 15.38], [4.28, 10.56, 15.41], [2.16, 8.8, 15.54], [3.19, 4.91, 15.57], [5.44, 5.83, 15.93], [1.87, 0.18, 15.93], [0.47, 6.75, 16.3], [1.5, 2.86, 16.33], [6.6, 1.1, 16.46], [6.92, 2.78, 16.48], [1.11, 8.23, 16.89], [4.7, 8.28, 16.91], [0.4, 9.68, 17.46], [6.55, 4.03, 17.6], [5.44, 10.72, 17.85], [1.83, 5.04, 17.91], [2.99, 0.36, 18.11], [2.16, 7.72, 18.27], [4.32, 6.02, 18.43], [3.96, 7.69, 18.44], [3.3, 1.64, 19.23], [2.94, 3.31, 19.24], [5.1, 1.61, 19.4], [4.27, 8.97, 19.56], [5.43, 4.29, 19.76], [1.75, 9.92, 19.81], [0.71, 5.31, 20.06], [6.78, 10.96, 20.21], [2.56, 1.05, 20.76], [6.14, 1.1, 20.78], [0.34, 6.55, 21.19], [0.66, 8.23, 21.21], [5.76, 6.47, 21.34], [6.79, 2.58, 21.37], [1.82, 3.5, 21.74], [5.39, 9.15, 21.74], [4.07, 4.42, 22.1], [5.09, 0.53, 22.13], [2.91, 10.08, 22.26], [3.3, 0.45, 22.29], [4.71, 5.9, 22.69], [1.08, 5.95, 22.72], [4.0, 7.35, 23.27], [2.93, 1.69, 23.41], [1.82, 8.39, 23.66], [5.43, 2.71, 23.72], [6.51, 9.34, 23.92], [5.76, 5.39, 24.07], [0.7, 3.68, 24.24], [0.34, 5.36, 24.25], [6.84, 10.61, 25.04], [6.56, 0.97, 25.01], [1.41, 10.55, 25.19], [0.65, 6.62, 25.38], [1.81, 1.96, 25.55], [5.35, 7.61, 25.6], [4.23, 3.02, 25.8], [3.17, 8.58, 25.97], [6.15, 10.06, 26.61], [2.48, 10.04, 26.54], [3.91, 4.2, 26.99], [4.2, 5.91, 27.0], [2.12, 4.19, 27.16], [3.21, 0.21, 27.09], [5.45, 1.18, 27.57], [1.72, 6.79, 27.53], [0.47, 2.11, 27.82], [1.49, 9.45, 27.93], [6.54, 7.79, 28.02], [6.91, 9.46, 28.15], [1.11, 3.55, 28.51], [4.72, 3.56, 28.44], [0.37, 5.03, 29.04], [6.65, 10.74, 29.27], [5.42, 6.03, 29.2], [1.98, 0.39, 29.34], [2.17, 2.87, 29.75], [4.26, 1.32, 29.77], [3.98, 3.12, 30.1], [3.76, 4.84, 30.58], [3.32, 4.61, 44.53], [2.64, 1.78, 44.54], [4.75, 6.47, 44.22], [1.19, 3.64, 44.22], [6.31, 4.65, 43.91], [6.88, 1.83, 43.92], [4.42, 2.77, 42.72], [1.54, 5.6, 42.72], [1.58, 2.78, 42.1], [4.39, 5.59, 42.09], [6.88, 4.54, 41.04], [6.32, 1.72, 41.05], [1.16, 6.5, 40.61], [4.77, 3.68, 40.61], [2.67, 4.57, 40.18], [3.3, 1.74, 40.18], [0.76, 2.78, 39.1], [5.2, 5.62, 39.11], [5.22, 2.79, 38.5], [0.74, 5.61, 38.5], [3.27, 4.56, 37.42], [2.69, 1.73, 37.42], [4.76, 6.5, 36.99], [1.17, 3.68, 36.99], [6.28, 4.56, 36.56], [6.9, 1.74, 36.56], [4.46, 2.73, 35.53], [1.48, 5.57, 35.4], [1.72, 2.69, 34.91], [4.26, 5.57, 34.92], [6.9, 4.08, 33.8], [6.32, 1.23, 33.94], [1.34, 6.54, 33.13], [4.68, 3.71, 33.47], [2.57, 4.55, 32.96], [3.49, 1.74, 33.0], [1.15, 2.57, 31.77], [5.16, 5.6, 32.13], [5.73, 2.64, 31.66], [0.63, 5.54, 31.23], [3.29, 10.26, 44.53], [2.61, 7.44, 44.54], [4.79, 0.81, 44.22], [1.15, 9.29, 44.22], [6.28, 10.31, 43.91], [6.84, 7.48, 43.92], [4.39, 8.42, 42.72], [1.51, 11.26, 42.72], [1.54, 8.43, 42.1], [4.35, 11.25, 42.09], [6.84, 10.2, 41.04], [6.28, 7.37, 41.05], [1.2, 0.85, 40.61], [4.73, 9.34, 40.61], [2.63, 10.22, 40.18], [3.27, 7.39, 40.18], [0.72, 8.44, 39.1], [5.24, -0.03, 39.11], [5.19, 8.45, 38.5], [0.7, 11.26, 38.5], [3.24, 10.22, 37.42], [2.65, 7.39, 37.42], [4.8, 0.85, 36.99], [1.13, 9.33, 36.99], [6.24, 10.22, 36.56], [6.86, 7.39, 36.56], [4.46, 8.35, 35.45], [1.43, 11.2, 35.44], [1.67, 8.38, 34.89], [4.18, 11.07, 34.9], [6.65, 9.72, 33.88], [6.48, 6.96, 33.93], [1.24, 0.91, 33.28], [4.54, 9.67, 32.98], [2.32, 10.29, 32.88], [3.43, 7.57, 32.93], [1.02, 8.31, 31.74], [4.51, 11.22, 31.36], [5.67, 8.31, 31.54], [0.0, 11.13, 31.53]], "largest_force_eV_per_A": 0.079}, "notes_on_the_results": {"warnings": ["SrGeO₃'s bare levels, and so the dipole, are those of its partly filled plane, and may be far from a real surface's. So may the line-up, where the crystals hardly bond."]}, "run_times": ["structure search with the learned potential PET-MAD and D3 (200 atoms): 525 s on 16 vCPUs (AMD EPYC).", "r²SCAN+rVV10 potentials and edges of a bulk crystal in our DFT code (30 atoms): 19 s on 16 vCPUs (AMD EPYC).", "HSE06 band edges of a bulk crystal in our DFT code (30 atoms): 25 s on 60 vCPUs (Intel Xeon).", "r²SCAN+rVV10 relaxation of a slab in our DFT code, 5 runs (80 to 200 atoms): 137 to 1,183 s each on 16 vCPUs (AMD EPYC, Intel Xeon).", "r²SCAN+rVV10 single point of a slab in our DFT code, 2 runs (200 atoms): 569 to 648 s each on 60 vCPUs (Intel Xeon).", "r²SCAN+rVV10 single point of a slab in our DFT code, 3 runs (80 to 120 atoms): 122 to 306 s each on 16 vCPUs (AMD EPYC, Intel Xeon)."]}